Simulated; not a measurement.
{"series": "Ir clusters on Ru(0001)", "what_changes": "the number of atoms", "about": "These values are gathered from the members' own records, and the series may have further members that aren't given here. A pair of members is compared in the methods that have both. The methods disagree on it if two put it in opposite orders, each by more than any stated margin, and it's otherwise too close to tell if one is within that margin. Signs are counted likewise. A percentage is null where the mean size is within the margin. Agreement between methods doesn't show that they're right.", "quantities": [{"quantity": "heaped less flat, for the whole cluster (positive if flat is lower), in eV", "methods_and_checks": ["Slab DFT in our DFT code, on the lowest flat and heaped clusters that a search with learned potentials and DFT found. Each semilocal method relaxed those, and any hybrid's or VASP's values are single points. A positive binding is a gain. One that breaks or much stretches a bond of the slab counts as reacted, and is used only where no other was found, or where most clusters react. A cluster is heaped if an atom sits on top of others, or stands over 1.2 Å above one and clearly further from the slab, so an upright one counts. Any other is called flat, and can be tilted, puckered or even three-dimensional. Either may be a saddle. This method missed our own marks against measurements. In r²SCAN+rVV10, dimers' binding on metals had a median error of 47% (0.09 eV; always guessing the measured median gives 34%), too strong in 6 of 14, with the right sign in 10 of 11 changes over 0.1 eV. Lone atoms' binding, nearly all on metals, had a median error of 26% (0.53 eV; always guessing the measured median gives 15%), too strong in 21 of 26, with the right sign in 48 of 62 changes over 0.1 eV. Whether the flat cluster of six is the lower gave the observed wetting in 50 of 59 pairs, and wrongly said 'wets' in 9 and 'does not wet' in 0, while guessing that metals alone are wetted gets 50. No nitride, silica or passivated face was among these. The search can miss a form's lowest cluster, and the slab, its mesh or a sheet's cell can be too small. A search of twice the effort from another seed, on 25 random pairs whose surface mostly stays intact, ended over 0.1 eV lower for 8 of 129 structures and as much higher for 1 (by at most 1.2 eV, or 11% of that one's binding against free atoms). It found 6 forms that the first hadn't, and missed 3. With a denser mesh (and a metal one layer thicker) or a wider sheet, the binding per atom of 12 clusters of four against free atoms moved by at most 0.09 eV (2%). Heaped less flat moved by at most 0.11 eV (10% of its mean size), but for one case whose new search missed the lowest heap, by 2.0 eV."], "members": [{"member": "2 atoms", "r²SCAN+rVV10": 2.91, "RPBE": 2.45, "PBEsol": 3.17}, {"member": "3 atoms", "r²SCAN+rVV10": 1.8, "RPBE": 1.39, "PBEsol": 1.77}, {"member": "4 atoms", "note": "Its own record lists doubts.", "r²SCAN+rVV10": 1.19, "RPBE": 0.89, "PBEsol": 1.12}, {"member": "5 atoms", "note": "Its own record lists doubts.", "r²SCAN+rVV10": 1.45, "RPBE": 1.05, "PBEsol": 1.51}, {"member": "6 atoms", "note": "Its own record lists doubts.", "r²SCAN+rVV10": 1.81, "RPBE": 1.5, "PBEsol": 1.76}], "agreement": {"margin": 0.05, "all methods": {"on_each_member's_sign": {"agree": 5, "disagree": 0}, "on_each_pair's_order": {"agree": 9, "disagree": 0, "too_close_to_tell": 1}}, "RPBE against r²SCAN+rVV10": {"on_each_member's_sign": {"agree": 5, "disagree": 0}, "on_each_pair's_order": {"agree": 9, "disagree": 0, "too_close_to_tell": 1}, "mean_difference": -0.376, "mean_absolute_difference_as_percent_of_the_mean_size": 20.5, "mean_absolute_difference_in_changes_between_members_as_percent_of_their_mean_size": 11.1}, "PBEsol against r²SCAN+rVV10": {"on_each_member's_sign": {"agree": 5, "disagree": 0}, "on_each_pair's_order": {"agree": 9, "disagree": 0, "too_close_to_tell": 1}, "mean_difference": 0.034, "mean_absolute_difference_as_percent_of_the_mean_size": 5.1, "mean_absolute_difference_in_changes_between_members_as_percent_of_their_mean_size": 20.3}}}, {"quantity": "binding of the last atom, against a lone adatom, in eV", "methods_and_checks": ["Slab DFT in our DFT code, on the lowest flat and heaped clusters that a search with learned potentials and DFT found. Each semilocal method relaxed those, and any hybrid's or VASP's values are single points. A positive binding is a gain. One that breaks or much stretches a bond of the slab counts as reacted, and is used only where no other was found, or where most clusters react. A cluster is heaped if an atom sits on top of others, or stands over 1.2 Å above one and clearly further from the slab, so an upright one counts. Any other is called flat, and can be tilted, puckered or even three-dimensional. Either may be a saddle. This method missed our own marks against measurements. In r²SCAN+rVV10, dimers' binding on metals had a median error of 47% (0.09 eV; always guessing the measured median gives 34%), too strong in 6 of 14, with the right sign in 10 of 11 changes over 0.1 eV. Lone atoms' binding, nearly all on metals, had a median error of 26% (0.53 eV; always guessing the measured median gives 15%), too strong in 21 of 26, with the right sign in 48 of 62 changes over 0.1 eV. Whether the flat cluster of six is the lower gave the observed wetting in 50 of 59 pairs, and wrongly said 'wets' in 9 and 'does not wet' in 0, while guessing that metals alone are wetted gets 50. No nitride, silica or passivated face was among these. The search can miss a form's lowest cluster, and the slab, its mesh or a sheet's cell can be too small. A search of twice the effort from another seed, on 25 random pairs whose surface mostly stays intact, ended over 0.1 eV lower for 8 of 129 structures and as much higher for 1 (by at most 1.2 eV, or 11% of that one's binding against free atoms). It found 6 forms that the first hadn't, and missed 3. With a denser mesh (and a metal one layer thicker) or a wider sheet, the binding per atom of 12 clusters of four against free atoms moved by at most 0.09 eV (2%). Heaped less flat moved by at most 0.11 eV (10% of its mean size), but for one case whose new search missed the lowest heap, by 2.0 eV."], "members": [{"member": "2 atoms", "r²SCAN+rVV10": 0.41, "RPBE": 0.31, "PBEsol": 0.48}, {"member": "3 atoms", "r²SCAN+rVV10": 0.69, "RPBE": 0.57, "PBEsol": 0.72}, {"member": "4 atoms", "note": "Its own record lists doubts.", "r²SCAN+rVV10": 0.7, "RPBE": 0.51, "PBEsol": 0.81}, {"member": "5 atoms", "note": "Its own record lists doubts.", "r²SCAN+rVV10": 1.01, "RPBE": 0.76, "PBEsol": 1.16}, {"member": "6 atoms", "note": "Its own record lists doubts.", "r²SCAN+rVV10": 1.38, "RPBE": 1.11, "PBEsol": 1.37}], "agreement": {"margin": 0.05, "all methods": {"on_each_member's_sign": {"agree": 5, "disagree": 0}, "on_each_pair's_order": {"agree": 9, "disagree": 1}}, "RPBE against r²SCAN+rVV10": {"on_each_member's_sign": {"agree": 5, "disagree": 0}, "on_each_pair's_order": {"agree": 9, "disagree": 0, "too_close_to_tell": 1}, "mean_difference": -0.186, "mean_absolute_difference_as_percent_of_the_mean_size": 22.2, "mean_absolute_difference_in_changes_between_members_as_percent_of_their_mean_size": 20.8}, "PBEsol against r²SCAN+rVV10": {"on_each_member's_sign": {"agree": 5, "disagree": 0}, "on_each_pair's_order": {"agree": 9, "disagree": 0, "too_close_to_tell": 1}, "mean_difference": 0.07, "mean_absolute_difference_as_percent_of_the_mean_size": 8.8, "mean_absolute_difference_in_changes_between_members_as_percent_of_their_mean_size": 17.7}}}, {"quantity": "energy per atom over the bulk metal, in eV", "methods_and_checks": ["Slab DFT in our DFT code, on the lowest flat and heaped clusters that a search with learned potentials and DFT found. Each semilocal method relaxed those, and any hybrid's or VASP's values are single points. A positive binding is a gain. One that breaks or much stretches a bond of the slab counts as reacted, and is used only where no other was found, or where most clusters react. A cluster is heaped if an atom sits on top of others, or stands over 1.2 Å above one and clearly further from the slab, so an upright one counts. Any other is called flat, and can be tilted, puckered or even three-dimensional. Either may be a saddle. This method missed our own marks against measurements. In r²SCAN+rVV10, dimers' binding on metals had a median error of 47% (0.09 eV; always guessing the measured median gives 34%), too strong in 6 of 14, with the right sign in 10 of 11 changes over 0.1 eV. Lone atoms' binding, nearly all on metals, had a median error of 26% (0.53 eV; always guessing the measured median gives 15%), too strong in 21 of 26, with the right sign in 48 of 62 changes over 0.1 eV. Whether the flat cluster of six is the lower gave the observed wetting in 50 of 59 pairs, and wrongly said 'wets' in 9 and 'does not wet' in 0, while guessing that metals alone are wetted gets 50. No nitride, silica or passivated face was among these. The search can miss a form's lowest cluster, and the slab, its mesh or a sheet's cell can be too small. A search of twice the effort from another seed, on 25 random pairs whose surface mostly stays intact, ended over 0.1 eV lower for 8 of 129 structures and as much higher for 1 (by at most 1.2 eV, or 11% of that one's binding against free atoms). It found 6 forms that the first hadn't, and missed 3. With a denser mesh (and a metal one layer thicker) or a wider sheet, the binding per atom of 12 clusters of four against free atoms moved by at most 0.09 eV (2%). Heaped less flat moved by at most 0.11 eV (10% of its mean size), but for one case whose new search missed the lowest heap, by 2.0 eV."], "members": [{"member": "2 atoms", "r²SCAN+rVV10": 1.24, "RPBE": 0.95, "PBEsol": 1.26}, {"member": "3 atoms", "r²SCAN+rVV10": 1.08, "RPBE": 0.81, "PBEsol": 1.1}, {"member": "4 atoms", "note": "Its own record lists doubts.", "r²SCAN+rVV10": 0.99, "RPBE": 0.75, "PBEsol": 1.0}, {"member": "5 atoms", "note": "Its own record lists doubts.", "r²SCAN+rVV10": 0.88, "RPBE": 0.67, "PBEsol": 0.87}, {"member": "6 atoms", "note": "Its own record lists doubts.", "r²SCAN+rVV10": 0.74, "RPBE": 0.56, "PBEsol": 0.75}], "agreement": {"margin": 0.04, "all methods": {"on_each_member's_sign": {"agree": 5, "disagree": 0}, "on_each_pair's_order": {"agree": 10, "disagree": 0}}, "RPBE against r²SCAN+rVV10": {"on_each_member's_sign": {"agree": 5, "disagree": 0}, "on_each_pair's_order": {"agree": 10, "disagree": 0}, "mean_difference": -0.238, "mean_absolute_difference_as_percent_of_the_mean_size": 24.1, "mean_absolute_difference_in_changes_between_members_as_percent_of_their_mean_size": 23.3}, "PBEsol against r²SCAN+rVV10": {"on_each_member's_sign": {"agree": 5, "disagree": 0}, "on_each_pair's_order": {"agree": 10, "disagree": 0}, "mean_difference": 0.01, "mean_absolute_difference_as_percent_of_the_mean_size": 1.4, "mean_absolute_difference_in_changes_between_members_as_percent_of_their_mean_size": 5.8}}}]}